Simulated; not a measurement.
{"property": "local vibrational modes of a defect", "host": "wurtzite GaN", "formula": "GaN", "defect": "Fe on a site of Ga paired with P on a site of N", "symbol": "Fe_Ga–P_N", "charge": "-1", "space_group_of_the_host": "P6_3mc", "series": ["Local modes of P on a site of N paired with another defect, in wurtzite GaN", "Local modes of Fe_Ga–P_N in wurtzite GaN, by charge", "Local modes of Fe_Ga–P_N(-1) across hosts"], "method": "Every value is calculated by DFT, and not measured, in the plane-wave PAW program VASP 6.6.1, and is in the meta-GGA r²SCAN unless it's under another method's name. The cell has 72 sites, on the lattice of r²SCAN in our DFT code, with one mean-value k-point, a cutoff of 500 eV and the PAW files Fe_pv, Ga_d_GW, N_GW_new and P_GW. Its charge has a uniform background, and its forces no correction for that. Each run began with a rough one in PBEsol, from neutral atoms, whose mismatch in charge can set off a BRMIX warning there. The form and spin that it starts from were the lowest at this charge in HSE06, in a search of many sites, shapes and spins in our DFT code, on an earlier build, in which this charge is stable for some Fermi levels. That leaves out states whose carrier spreads into the host's bands. Such a search misses a lower form in about 4% of cases. r²SCAN relaxed that start, and moved the light atom (P#1) by ±0.02 Å along three axes. The other force constants began as the perfect supercell's in r²SCAN, with guessed springs for new bonds. Those that a local mode needs were then calculated, by further moves along it, until at least 95% of it lay along calculated moves. That analysis is by our own code. To compare methods, the screened hybrid HSE06 and the GGAs PBEsol and RPBE were each set to relax the defect in that cell, and to move it there along the highest of those modes, up to three (only the highest of a degenerate set), allowing for a small change in their shape. All keep that one lattice. Each method's own would change its values. There is no dispersion term, spin–orbit coupling, temperature or zero-point expansion of the lattice.", "lab_check": "For modes of heavier atoms, r²SCAN passed a check against 45 measured lines in semiconductors, with none in an oxide. It found no mode for one. Its harmonic values of the rest were 2.0% off on average and 9% at worst, and its changes between defects in one host were 8% off, with the right sign in 269 of the 270 that were over 3%. HSE06 was about 2% off, and PBEsol and RPBE 3 to 4% too low. Over both H and heavier atoms, 45 isotope shifts were 4.6% off. Most of the measured lines were read in abstracts, reviews and tables, and no mode in a gap of the host's bands was among them.", "known_error": "In 95 defects in oxides, nitrides and other crystals with wide gaps, a cell of about twice this size changed local modes by 0.5% on average and 2.6% at most, but for one that relaxed otherwise. A 2×2×2 k-mesh changed those of about 120 defects by 0.2% on average and 3% at most. Harder PAW files at 950 eV changed 115 defects' modes by 0.5% on average and 7% at most. Moving every atom changed three defects' by at most 0.2%. A mode near a band's edge can count as local in one cell and not in another, and one can be missed if it's weakly localised, above all in a gap, or if it lies mostly on a displaced neighbour. Under 1,000 cm⁻¹ HSE06's values, which come from its forces, are now and then rough. ", "definitions": "A local mode here lies outside the perfect crystal's phonon bands (over 1% above their top, or in a gap and 2.5% clear of them), and has at least 30% of its kinetic energy on the light atoms and their neighbours. The defect's other atoms may have modes of their own, which are given apart, and only where they were calculated and lie over 2% above the bands. The point group is that of the atoms within about 3 Å of the defect, to 0.05 Å. Modes that it makes degenerate are given as one, at their mean, since the cell's shape and its k-points can split them, and can lower the point group too. Wavenumbers are harmonic unless they're called anharmonic, and are for each element's commonest isotope. Whether a mode shows in infrared absorption or Raman scattering isn't calculated. A light atom's force constants and own wavenumbers are with every other atom held, along its three principal axes, and aren't lines of a spectrum. Its quartiles are those of the wavenumbers among which its kinetic energy along that axis is shared once all atoms move. Inside the host's bands these are rough, since they rest mostly on the perfect crystal's force constants, and are no sharp lines. A small v is a vacancy.", "structure_in_r²SCAN": {"shape": "One Fe lies 0.45 Å from a 4-fold site of Ga, with 3 N at 1.96 to 2.07 Å and 1 P at 2.21 Å. One P lies on a 4-fold site of N, with 3 Ga at 2.20 Å and 1 Fe at 2.21 Å. Those two atoms are 2.21 Å apart.", "point_group": "Cs", "atoms_Å": {"P#1": "0.000 0.000 0.000", "Ga#2": "0.008 2.014 0.874", "Ga#3": "-1.747 -1.001 0.879", "Ga#4": "1.748 -1.005 0.876", "Fe#5": "0.012 -0.107 -2.209"}, "largest_force_left_eV/Å": 0.006}, "electrons_in_r²SCAN": {"net_spin_μB": 4, "moments_in_the_atoms'_spheres_μB": {"Fe#5": 3.29}, "least_gap_within_one_spin_at_the_k_point_eV": 1.18, "energies_of_other_net_spins_above_it_unrelaxed_eV": {"2 μB": 0.73, "6 μB": 1.68}}, "top_of_the_host's_phonon_bands_in_r²SCAN": "742 cm⁻¹, from the force constants of a perfect cell of 156 sites. Those lack the long-range field of the longest longitudinal optical waves, which may lie higher, or in a gap. Without that field a gap among the optical bands can also close, and a mode in it then isn't listed.", "local_modes": [{"r²SCAN_wavenumber_cm⁻¹": 476, "degeneracy": 1, "lies": "in the gap between the host's phonon bands, from 342 to 538 cm⁻¹", "motion": "It mainly stretches Ga#2–P#1.", "shares_of_its_kinetic_energy": {"P#1": 0.72, "Ga#2": 0.19, "Fe#5": 0.03}, "moves_for_a_longest_of_1": {"P#1": "-0.04 -0.90 -0.43", "Ga#2": "0.00 0.31 0.14", "Ga#3": "0.06 0.06 -0.02", "Ga#4": "-0.04 0.05 -0.01", "Fe#5": "0.00 0.04 0.14"}, "changes_of_bonds_with_those_moves": {"P#1–Ga#2": 1.34, "P#1–Ga#3": -0.35, "P#1–Ga#4": -0.27, "P#1–Fe#5": -0.62}, "direction_of_P#1's_move": "64° from the c axis", "by_method_cm⁻¹": {"r²SCAN": 476, "HSE06": 477, "PBEsol": 460, "RPBE": 469}, "methods'_range_as_%_of_their_mean": 3.7}, {"r²SCAN_wavenumber_cm⁻¹": 467, "degeneracy": 1, "lies": "in the gap between the host's phonon bands, from 342 to 538 cm⁻¹", "shares_of_its_kinetic_energy": {"P#1": 0.72, "Ga#3": 0.13, "Ga#4": 0.1}, "moves_for_a_longest_of_1": {"P#1": "0.99 0.01 -0.11", "Ga#3": "-0.24 -0.12 0.12", "Ga#4": "-0.20 0.10 -0.10"}, "changes_of_bonds_with_those_moves": {"P#1–Ga#3": 1.12, "P#1–Ga#4": -0.99, "P#1–Fe#5": -0.15}, "direction_of_P#1's_move": "84° from the c axis", "by_method_cm⁻¹": {"r²SCAN": 467, "HSE06": 468, "PBEsol": 444, "RPBE": 454}, "methods'_range_as_%_of_their_mean": 5.3}, {"r²SCAN_wavenumber_cm⁻¹": 455, "degeneracy": 1, "lies": "in the gap between the host's phonon bands, from 342 to 538 cm⁻¹", "shares_of_its_kinetic_energy": {"P#1": 0.72, "Ga#4": 0.1, "Fe#5": 0.09, "Ga#3": 0.06}, "moves_for_a_longest_of_1": {"P#1": "0.10 -0.43 0.90", "Ga#3": "0.14 0.09 -0.10", "Ga#4": "-0.19 0.11 -0.12", "Fe#5": "0.00 0.00 -0.26"}, "changes_of_bonds_with_those_moves": {"P#1–Ga#3": -0.67, "P#1–Ga#4": -0.88, "P#1–Fe#5": 1.13}, "direction_of_P#1's_move": "26° from the c axis", "by_method_cm⁻¹": {"r²SCAN": 455, "HSE06": 452, "PBEsol": 441, "RPBE": 451}, "methods'_range_as_%_of_their_mean": 3.2}], "light_atoms_in_r²SCAN": [{"atom": "P#1", "neighbours_Å": {"Ga#2": 2.196, "Ga#3": 2.197, "Ga#4": 2.199, "Fe#5": 2.212}, "principal_axes": [{"axis": "-0.10 -0.93 -0.36", "force_constant_eV/Å²": 21.2, "own_wavenumber_cm⁻¹": 432, "quartiles_cm⁻¹": [480, 480, 480]}, {"axis": "0.99 -0.07 -0.12", "force_constant_eV/Å²": 20.6, "own_wavenumber_cm⁻¹": 425, "quartiles_cm⁻¹": [470, 470, 470]}, {"axis": "0.08 -0.37 0.92", "force_constant_eV/Å²": 19.1, "own_wavenumber_cm⁻¹": 409, "quartiles_cm⁻¹": [340, 460, 460]}]}], "bonds_by_method_Å": {"mean from P#1 to Ga#2, Ga#3 and Ga#4": {"r²SCAN": 2.197, "HSE06": 2.198, "PBEsol": 2.208, "RPBE": 2.204}}, "host_crystal": {"primitive_cell_Å": ["3.1839 0.0000 0.0000", "-1.5920 2.7574 0.0000", "0.0000 0.0000 5.1846"], "supercell_matrices": {"72 sites": [[-2, 1, 1], [2, -1, 1], [3, 3, 1]]}}, "run_times": ["r²SCAN relaxation, force constants and local modes, in VASP, in the small cell (72 atoms): 4,223 s on 16 vCPUs (AMD EPYC).", "HSE06 relaxation and displacements, in VASP, in the small cell (72 atoms): 17,083 s on 32 vCPUs (AMD EPYC).", "PBEsol relaxation and displacements, in VASP, in the small cell (72 atoms): 2,435 s on 16 vCPUs (Intel Xeon).", "RPBE relaxation and displacements, in VASP, in the small cell (72 atoms): 1,634 s on 16 vCPUs (AMD EPYC).", "r²SCAN single point at another spin, in VASP, in the small cell, 2 runs (72 atoms): 193 to 286 s each on 16 vCPUs (Intel Xeon)."]}